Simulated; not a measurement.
{"reaction": "IrH(PF3)4 + NH2 → Ir(PF3)4 + NH3", "what": "Abstraction in the gas: NH2 takes H from Ir.", "about": "One reaction of two uncharged molecules in the gas. The first is a precursor for atomic layer or chemical vapour deposition, a fragment of one or the product of its earlier exchanges, and the other a co-reactant, etchant, by-product or radical that it may meet. Such reactions run where doses overlap, and are only analogues of those on a surface. The reaction was listed by rule, so the same pair may react faster in another way, and its molecules may never have been made. Each is taken as a monomer, though some, such as BH3 and many of Al's, dimerise. Formulas show which atoms are joined, and no multiple bonds.", "method": {"program": "PySCF 2.15.1, in Gaussian basis sets with density fitting. Elements beyond Kr have scalar-relativistic core potentials, and lighter ones no relativity.", "search": "The learned potential OrbMol-v2 searched each molecule's shapes, conformers and spins. It sought the path from random guesses with the bonds half made, and by drawing the free molecules together, and followed each saddle down on both sides. Isomers of one complex are taken to interconvert freely.", "structures": "The lowest few forms of each molecule and the lowest path's saddles were relaxed in ωB97X-D3(BJ), in def2-TZVP with def2-SVP on C and H. So were that path's intermediates, and the reactants' complex and the deepest one where the potential binds them by over 34 kJ/mol, in one whole spin. That functional also gave the harmonic vibrations (by finite differences), the dipoles, the Mayer bond orders and the Hirshfeld charges, whose free atoms are spherical, spin-restricted Hartree–Fock ones.", "energies": "Single points on those structures in def2-TZVPD, with no counterpoise correction. ωB97M-V is the main method, and each molecule has the spin that is lowest in it. Open shells are unrestricted, and so is a singlet saddle, pair's complex or molecule with a partly filled d shell, where ωB97X-D3(BJ) finds that lower. Those states were tested for stability only in that functional, from which the others start. The d⁰ molecules of Cr, Ru and Os were tested too, unless a doubt says otherwise, but are taken as open shells only where all four functionals prefer that by 8 kJ/mol or more, since exact exchange favours it. Other singlet molecules are restricted and untested. r²SCAN has no exact exchange, and usually puts barriers too low. Spin–orbit coupling is left out, but for the levels of free O, OH and halogen atoms, which are from separate first-order PBE0 runs in our DFT code.", "thermal_terms": "Ideal gases at 1 bar, of rigid rotors with unscaled harmonic vibrations, each in one conformer. The entropy of modes under about 100 cm⁻¹ is damped by Grimme's formula. All the methods share these terms.", "rates": "Transition-state theory from the free reactants over each saddle, with Eckart's tunnelling. That is in series with their meeting, as hard spheres 5 Å across, and with the products' parting, by detailed balance with such a meeting (or for a single product, with its falling apart at kT/h). They're forward rates, in the limit of high pressure, with any complex in a steady state. An error of 10 kJ/mol changes one eightfold at 300 °C. The shared entropies' error can be tenfold too, and isn't in the spread."}, "known_errors": ["Against measurements on small molecules, ωB97M-V missed three of our five marks. Its reaction enthalpies are off by 7 kJ/mol on average (8%) in 27 cases with no transition metal, which passed, and by 20 (24%) in 14 with one, which missed. Its 16 rates of abstraction are off threefold on average, which passed. Its 12 other rates are off twentyfold, and their changes between like cases by 106%, which missed. The worst are its only two of transition metals: Ti(NMe2)4 with NH3 is ten million times too slow, for no known reason, and Fe(CO)4 with H2, which changes spin, 20,000 times too fast. Its 20 activation energies are off by 7 kJ/mol (42%), which missed. In that order CCSD(T), which lacks that Ti case, is off by 6%, 16%, elevenfold, eightfold and 21%. Four more cases have no calculated rate. Nearly all the rates are of silanes and germanes, and none is of Mo, W, Ru, Rh or Ir, nor of an exchange between centres, a silylation, an addition to an oxo or a transfer of O.", "In 47 random cases with a rate, most of them small, a separate search from other random starts gave one over ten times higher in 1 (2%), by 300,000 times, and over ten times lower in 2.", "DFT refines only the potential's lowest saddle for a stage, unless that fails. "], "molecules": {"IrH(PF3)4": {"spin": "singlet", "reacting_bonds": ["Ir–H 1.63 Å, order 0.72"], "charges_e": ["Ir -0.23"], "dipole_D": 0.54, "symmetry_number": 3}, "NH2": {"spin": "doublet", "dipole_D": 1.95, "symmetry_number": 2}, "Ir(PF3)4": {"spin": "doublet", "charges_e": ["Ir -0.24"], "dipole_D": 0.05, "symmetry_number": 4}, "NH3": {"spin": "singlet", "reacting_bonds": ["N–H 1.01 Å, order 1.00"], "charges_e": ["N -0.33"], "dipole_D": 1.7, "symmetry_number": 3}}, "reaction_enthalpy_at_298_K_kJ_mol": {"ωB97M-V": -95.5, "PW6B95-D3(BJ)": -108.7, "PBE0-D3(BJ)": -99.9, "r²SCAN-D4": -96.2, "range": "13.2 kJ/mol, 13% of their mean size", "signs": "agree"}, "of_which_zero_point_kJ_mol": 17.6, "reaction_entropy_at_298_K_J_mol_K": 3.8, "ωB97M-V_reaction_free_energy_at_1_bar_kJ_mol": {"100 °C": -96.8, "200 °C": -96.9, "300 °C": -96.9, "400 °C": -96.7}, "paths": [{"whole_spin": "doublet", "tries": 208, "path": "The lowest found. A lower one may exist.", "stages": [{"imaginary_mode_cm-1": "200i", "enthalpy_over_the_free_reactants_at_298_K_kJ_mol": {"ωB97M-V": -4.1, "PW6B95-D3(BJ)": -9.4, "PBE0-D3(BJ)": -14.0, "r²SCAN-D4": -16.1, "range": "12.0 kJ/mol, 110% of their mean size", "signs": "agree"}, "of_which_zero_point_kJ_mol": 4.7, "entropy_at_298_K_J_mol_K": -139.8, "parting": ["Ir–H 1.67 Å, order 0.61"], "forming": ["N–H 1.71 Å, order 0.13"], "charge_on_the_first_reactants_atoms_e": 0.0, "spin_on_them": 0.18, "structure_Å": "Ir 0.00 0.00 0.00; F -2.77 -1.04 1.40; P -1.56 -1.46 0.50; F -2.37 -2.15 -0.65; F -1.18 -2.78 1.26; F -1.00 1.55 2.70; P -0.82 1.71 1.16; F -0.04 3.06 1.15; F -2.23 2.25 0.81; F -0.72 2.33 -2.19; P -0.04 0.94 -2.00; F -0.74 0.17 -3.17; F 1.30 1.24 -2.74; F 2.40 -1.57 1.53; P 1.95 -0.16 1.02; F 2.21 0.65 2.33; F 3.26 0.20 0.26; H 0.66 -1.25 -0.89; N 0.98 -2.77 -1.61; H 0.05 -2.91 -2.03; H 0.93 -3.33 -0.74"}], "lowest_complexes_found": [{"what": "the reactants' complex", "enthalpy_over_the_free_reactants_at_298_K_kJ_mol": {"ωB97M-V": -7.3, "PW6B95-D3(BJ)": -8.3, "PBE0-D3(BJ)": -5.2, "r²SCAN-D4": -6.6, "range": "3.1 kJ/mol, of values near zero", "signs": "agree"}, "entropy_at_298_K_J_mol_K": -97.5, "parting": ["Ir–H 1.62 Å, order 0.72"], "forming": ["N–H 3.29 Å, order 0.00"], "charge_on_the_first_reactants_atoms_e": -0.04, "spin_on_them": 0.01}]}], "rates": {"°C": [100, 200, 300, 400], "log10_rate_constant_cm3_per_molecule_and_s": {"ωB97M-V": [-13.2, -13.2, -13.2, -13.2], "PW6B95-D3(BJ)": [-12.5, -12.7, -12.7, -12.8], "PBE0-D3(BJ)": [-11.8, -12.2, -12.3, -12.4], "r²SCAN-D4": [-11.5, -11.9, -12.1, -12.3], "range": [1.7, 1.3, 1.1, 0.9]}, "ωB97M-V_log10_chance_per_collision": [-4.0, -4.0, -4.1, -4.1], "ωB97M-V_limited_at_300_°C_by": "a saddle", "ωB97M-V_tunnelling_factor_at_the_highest_saddle": [1.0, 1.0, 1.0, 1.0]}, "doubts": ["An open 5d shell has strong spin–orbit coupling, which is left out, and can move these energies by tens of kJ/mol.", "Some of these results are doubtful; see the notes after them."], "notes_on_the_results": {"doubts": ["Its highest saddle lies below the free reactants in electronic energy, where transition-state theory overstates the rate. No barrier was sought on the way into the complex before it."]}, "run_times": ["search over shapes, conformers and spins, with the learned potential OrbMol-v2, 4 runs (3 to 18 atoms): 9 to 39 s each on 4 vCPUs (AMD EPYC, Intel Xeon).", "ωB97X-D3(BJ) relaxations and vibrations, and single points in four functionals, in PySCF, 2 runs (17 to 18 atoms): 4,472 to 9,120 s each on 32 vCPUs (AMD EPYC).", "ωB97X-D3(BJ) relaxations and vibrations, and single points in four functionals, in PySCF, 2 runs (3 to 4 atoms): 12 to 16 s each on 4 vCPUs (AMD EPYC).", "search for a reaction's path, with the learned potential OrbMol-v2, 2 runs (21 atoms): 720 to 736 s each on 16 vCPUs (AMD EPYC).", "ωB97X-D3(BJ) saddle search and vibrations, and single points in four functionals, in PySCF (21 atoms): 10,559 s on 32 vCPUs (Intel Xeon).", "ωB97X-D3(BJ) relaxation of a complex, its vibrations, and single points in four functionals, in PySCF (21 atoms): 20,093 s on 32 vCPUs (AMD EPYC)."]}